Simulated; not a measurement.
{"formula": "Fr2KLaCl6", "space_group": "Fm-3m", "property": "effective masses", "method": {"name": "r²SCAN+rVV10 without spin–orbit coupling or phonons, as the bare bands' conductivity masses, averaged over each edge's carriers at 300 K", "program": "The DFT code and BoltzTraP2 26.3.1"}, "notes": ["The distance to the next band is the least at one k-point, among the states within 0.1 eV of the edge.", "A density-of-states mass gives the effective density of states at 300 K, and can lie under the conductivity mass where a band isn't parabolic.", "Spin–orbit coupling splits a degenerate valence top, and in our tests on nine cubic crystals made the holes' density-of-states mass 1.8 times lighter.", "Values are capped at 50 mₑ. A heavier mass is only rough, and the interpolation's noise can make it far too light.", "The remaining notes are on the crystal's structure and ground state.", "Nearly all the compounds of Fr from which the hull is built are copies of like elements' compounds, so a missing competing phase is likelier than usual.", "The gap of a halide in r²SCAN+rVV10 is typically 25 to 35% too narrow, by our tests."], "caution": "Some of these results are doubtful; see the notes after them.", "values": {"electron_mass_mₑ": "over 50", "electron_density_of_states_mass_mₑ": 14, "effective_density_of_conduction_states_at_300_K_per_cm3": 1.3e+21, "conduction_bottom_at": "Γ", "distance_to_the_next_conduction_band_eV": 0.0, "hole_mass_mₑ": 3.3, "hole_density_of_states_mass_mₑ": 12, "effective_density_of_valence_states_at_300_K_per_cm3": 1e+21, "valence_top_at": "Γ", "distance_to_the_next_valence_band_eV": 0.0}, "structure": {"cell": {"a": 11.384}, "sites": [["Fr", "8c", 0.25, 0.25, 0.25], ["K", "4a", 0, 0, 0], ["La", "4b", 0.5, 0.5, 0.5], ["Cl", "24e", 0.2578, 0, 0]], "relaxed_in": "r²SCAN+rVV10", "starting_structure": "a guess, made by putting other elements into another crystal's structure, with its cell estimated from like compounds, by learned potentials and a fit to DFT's volumes"}, "ground_state": {"method": "r²SCAN+rVV10", "program": "dft", "energy_above_hull_meV_per_atom": 30, "magnetic_order": "none"}, "notes_on_the_results": {"notes": ["Electrons, whose edge lies at Γ: 62 mₑ in all directions. Their density-of-states mass, with all bands and valleys, is 13.6 mₑ. At the edge's own wavevector, the next band lies 0.02 eV higher. Among the states within 0.1 eV of the edge, that vertical distance falls to zero.", "Three bands meet at the valence top, to within 5 meV."], "on_the_method": {"known_error": "We have no test on bands as narrow as its electrons' and holes', whose masses depend strongly on the functional, and whose real carriers often hop as small polarons."}}, "run_times": {"this_property": ["r²SCAN+rVV10 single point with band energies, 2 runs (10 atoms, 3×3×3 k-mesh): 16 s (bands at 1 k-point) and 17 s (bands at 10 k-points) on 4 vCPUs (Intel Xeon).", "r²SCAN+rVV10 single point with band energies, 5 runs (10 atoms, 3×3×3 k-mesh): from 13 s (bands at 65 k-points) to 40 s (bands at 104 k-points) on 16 vCPUs (Intel Xeon), summing to 2.2 min.", "BoltzTraP2, band interpolation and Boltzmann transport (10 atoms, 20 bands, 196 irreducible k-points): 10 s on 4 vCPUs (Intel Xeon).", "Together these used 39 vCPU-minutes."]}}